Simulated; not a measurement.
{"material": "P4₂/mnm TiO₂(110) on P6₃cm GdInO₃(10-10)", "family": "junctions of semiconductors and insulators", "design": {"substrate": "GdInO3", "film": "TiO2", "fit": 1}, "method": "One abrupt interface between two stoichiometric slabs in vacuum, at 0 K, with the film strained to the substrate. Indices are on the axes of each space group's standard setting. Each crystal was relaxed beforehand in r²SCAN+rVV10 in VASP. The learned potential PET-MAD ranked its faces and endings, and with D3 chose the arrangement, and but for magnetic metals and some other magnets set the film's thinning and inner displacements and each slab's far face, which DFT holds as they are. r²SCAN+rVV10 in our DFT code (PAW, 480 eV, dipole correction) relaxed up to 6 Å on each side of the interface, and the same atoms of each slab alone, for up to three pairs of endings. The values are those of the pair with the highest work of separation less the cost of its two cuts, which is the potential's less what the bare slabs gain in DFT. Band edges are those of the unstrained bulk crystals in HSE06, plus any spin–orbit shift from r²SCAN in VASP, lined up by the atoms' potentials in each slab's middle, and followed to the interface along any field there.", "check_against_measurements": {"summary": "The valence offsets were compared with published measurements on 103 pairs, whatever face was measured, and the conduction offsets on 40, many of them derived from measured gaps. They were 0.91 and 0.93 eV off (root mean square). Half of the valence offsets were within 0.38 eV, but 19 missed by over 1 eV, and the worst by 3.9 eV. Sorted afterwards, those with a face that is said to be made neutral by a partly filled plane, or with a warning of a field, did no better than predicting no change, and those with a gap of over 6 eV were about 1.2 eV off. The work and the dipole are unchecked. About a fifth of the library was added after this comparison: most of its magnets, ordered alloys and semimetals, every crystal of over 24 atoms, and those with Pr, Nd or a noble gas.", "properties": {"valence offset": {"bar": "missed, with a mean error in a change of 0.92 eV, against a bar of 0.35 and 1.76 for predicting no change", "least_change_taken_as_resolved": "0.95 eV"}, "conduction offset": {"bar": "missed, with a mean error in a change of 0.70 eV, against a bar of 0.35 and 1.42 for predicting no change", "least_change_taken_as_resolved": "0.95 eV"}}}, "known_limit": "Where our DFT code holds a lanthanide's 4f shell in the core, it uses pslibrary's PAW files with an added f projector. That projector was set by agreement with VASP, so a repeat in VASP isn't wholly independent.", "warnings": ["The 4f electrons of Gd are held in the core, as for a trivalent atom, by pslibrary's PAW files with an added f projector that was set by agreement with VASP.", "Only those faces of GdInO₃ that have small cells were tried, so it may have one of lower energy.", "Nothing tests how far the two crystals would react in time, or whether this interface could be grown. Other faces, endings or oxygen contents can give very different values."], "caution": "Some of these results are doubtful; see the notes after them.", "substrate": {"formula": "GdInO3", "space_group": "P6_3cm", "lattice_lengths_A": [6.323, 6.323, 12.297], "face": "(10-10)", "cells_in_the_ending": 1, "outer_planes_before_relaxing": "Gd₂In₂O₄, O₂ at 0.3 Å, Gd₂In₂O₄ at 1.9 Å, O₂ at 2.1 Å", "on_the_relaxed_bare_face": "each element's outermost atom lies at a depth of 0.0 Å for O, 0.2 Å for In and 0.3 Å for Gd", "hse06_gap_eV": 3.54, "r2scan_rvv10_gap_without_spin_orbit_coupling_eV": 2.57, "spin_orbit_coupling_included": true, "bare_ionisation_energy_eV": 6.38, "bare_electron_affinity_eV": 2.83}, "film": {"formula": "TiO2", "space_group": "P4_2/mnm", "lattice_lengths_A": [4.587, 4.587, 2.957], "face": "(110)", "cells_in_the_ending": 1, "outer_planes_before_relaxing": "O, Ti₂O₂ at 1.3 Å, O at 2.5 Å", "on_the_relaxed_bare_face": "each element's outermost atom lies at a depth of 0.0 Å for O and 1.0 Å for Ti", "note": "The lattice lengths are the unstrained crystal's, and the bare levels the strained film's.", "hse06_gap_eV": 3.37, "r2scan_rvv10_gap_without_spin_orbit_coupling_eV": 2.21, "spin_orbit_coupling_included": false, "bare_ionisation_energy_eV": 8.03, "bare_electron_affinity_eV": 4.65}, "fit": "4 cells of TiO₂(110) on 1 of GdInO₃(10-10), with [1-10] along [1-210], in 77.8 Å² and 264 atoms; the film is strained by +4.0% and −2.5% in the plane and −1.1% along its normal", "values": {"valence_offset_eV": -0.12, "conduction_offset_eV": -0.28, "work_of_separation_J_per_m2": 1.41, "shortest_distance_across_A": 1.77, "interface_dipole_eV": 1.53, "alignment": "between types I and II, as the two valence edges are nearly level"}, "standard_errors": {}, "definitions": {"valence_offset_eV": "The film's valence edge less the substrate's.", "conduction_offset_eV": "The film's conduction edge less the substrate's.", "work_of_separation_J_per_m2": "The energy to part the interface into two relaxed slabs, with the film still strained.", "shortest_distance_across_A": "The shortest distance between an atom of the substrate and one of the film.", "interface_dipole_eV": "How far joining raises the film's levels against the substrate's, from where a common vacuum level puts them."}, "search": ["the learned potential PET-MAD, with D3's dispersion, relaxed 30 placings of 3 pairs of endings, and has a work of separation of 1.48 J/m² for this one", "GdInO₃ ends, before relaxing and in one cell of its face, in Gd₂In₂O₄, O₂ at 0.3 Å, Gd₂In₂O₄ at 1.9 Å, O₂ at 2.1 Å", "TiO₂ ends, before relaxing and in one cell of its face, in O, Ti₂O₂ at 1.3 Å, O at 2.5 Å", "the potential has no spin, and was given Y in place of Gd"], "other_endings": ["in the same DFT with GdInO₃ ending in Gd₂In₂O₄, O₂ at 0.3 Å, Gd₂In₂O₆ at 2.0 Å, which ranks 0.44 J/m² behind: valence offset −0.39 eV, conduction offset −0.56 eV, dipole +1.25 eV and work of separation 0.97 J/m², with a bare ionisation energy of 6.39 eV for GdInO₃ and Ti–O nearest across (its joined cell's furthest atom, of O, moved 1.55 Å; less sure, for a rearranged joined cell and the start of a reaction or of mixing)", "in the same DFT with GdInO₃ ending in Gd₂In₂O₆, Gd₂In₂O₄ at 1.8 Å, O₂ at 2.0 Å, which ranks 0.86 J/m² behind: valence offset −1.72 eV, conduction offset −1.89 eV, dipole −0.06 eV and work of separation 0.56 J/m², with a bare ionisation energy of 6.37 eV for GdInO₃ and O–Gd nearest across (its joined cell's furthest atom, of Ti, moved 0.28 Å)"], "bonding": "shortest distance across 1.77 Å (Ti–O, the film's atom first); contacts within 1.17 times their covalent radii and 0.7 Å of both atoms' shortest: Ti–O 2.6 per nm² at 1.77 Å, O–Gd 5.1 per nm² at 2.34–2.38 Å", "structure": {"cell_A": [[6.323, 0.0, 0.0], [0.0, 12.297, 0.0], [0.0, 0.0, 53.76]], "symbols": "Gd Gd In In O O O O O O O O Gd Gd O O In In O O O O In In Gd Gd O O O O Gd Gd In In O O O O O O O O Gd Gd O O In In O O O O In In Gd Gd O O O O Gd Gd In In O O O O O O O O Gd Gd O O In In O O O O In In Gd Gd O O O O Gd Gd In In O O O O O O O O Gd Gd O O In In O O O O In In Gd Gd O O O O O Ti Ti O O O O Ti Ti O O O O Ti Ti O O O O Ti Ti O O O O Ti Ti O O O O Ti Ti O O O O Ti Ti O O O O Ti Ti O O O O Ti Ti O O O O Ti Ti O O O O Ti Ti O O O O Ti Ti O O O O Ti Ti O O O O Ti Ti O O O O Ti Ti O O O O Ti Ti O O O O Ti Ti O O O O Ti Ti O O O O Ti Ti O O O O Ti Ti O O O O Ti Ti O O O O Ti Ti O O O O Ti Ti O O O O Ti Ti O O O", "substrate_atoms": 120, "positions_from_the_learned_potential_A": [[6.29, 0.13, 7.04], [0.04, 6.28, 7.04], [4.5, 9.04, 6.94], [1.83, 2.89, 6.94], [0.22, 8.54, 6.79], [6.11, 2.39, 6.79], [4.56, 11.05, 6.78], [1.76, 4.9, 6.78], [4.18, 7.03, 6.93], [2.15, 0.88, 6.93], [0.98, 11.14, 8.48], [5.35, 4.99, 8.48], [3.15, 11.88, 8.55], [3.17, 5.74, 8.55], [3.19, 9.4, 8.62], [3.13, 3.25, 8.62], [1.13, 9.02, 8.58], [5.19, 2.87, 8.58], [1.17, 6.9, 8.82], [5.15, 0.75, 8.82], [2.02, 0.76, 10.27], [4.3, 6.91, 10.27], [2.09, 2.85, 10.43], [4.24, 9.0, 10.43], [6.32, 5.7, 10.46], [6.32, 11.85, 10.46], [6.3, 3.18, 10.39], [0.02, 9.33, 10.39], [2.18, 4.95, 10.58], [4.14, 11.1, 10.58], [3.16, 0.02, 12.22], [3.16, 6.17, 12.22], [1.05, 8.99, 12.22], [5.27, 2.84, 12.22], [3.16, 8.61, 12.22], [3.16, 2.46, 12.22], [1.23, 11.08, 12.22], [5.09, 4.93, 12.22], [0.87, 6.91, 12.22], [5.45, 0.76, 12.22], [4.13, 11.08, 13.9], [2.2, 4.93, 13.9], [6.32, 11.86, 14.05], [6.32, 5.71, 14.05], [6.32, 9.32, 14.05], [6.32, 3.18, 14.05], [4.22, 8.99, 14.05], [2.11, 2.84, 14.05], [4.31, 6.91, 14.21], [2.02, 0.76, 14.21], [5.18, 0.76, 15.71], [1.15, 6.91, 15.71], [5.27, 2.84, 15.87], [1.05, 8.99, 15.87], [3.16, 5.71, 15.87], [3.16, 11.86, 15.87], [3.16, 3.18, 15.87], [3.16, 9.32, 15.87], [5.36, 4.93, 16.03], [0.97, 11.08, 16.03], [6.32, 0.02, 17.7], [6.32, 6.17, 17.7], [4.21, 8.99, 17.7], [2.11, 2.84, 17.7], [6.32, 8.61, 17.7], [6.32, 2.46, 17.7], [4.39, 11.08, 17.7], [1.93, 4.93, 17.7], [4.03, 6.91, 17.7], [2.29, 0.76, 17.7], [0.97, 11.08, 19.37], [5.36, 4.93, 19.37], [3.16, 11.86, 19.52], [3.16, 5.71, 19.52], [3.16, 9.32, 19.52], [3.16, 3.18, 19.52], [1.05, 8.99, 19.53], [5.27, 2.84, 19.53], [1.15, 6.91, 19.68], [5.18, 0.76, 19.68], [2.02, 0.76, 21.19], [4.31, 6.91, 21.19], [2.11, 2.84, 21.35], [4.22, 8.99, 21.35], [0.0, 5.71, 21.35], [0.0, 11.86, 21.35], [0.0, 3.18, 21.35], [0.0, 9.32, 21.35], [2.2, 4.93, 21.5], [4.13, 11.08, 21.5], [3.2, 0.03, 23.12], [3.13, 6.18, 23.12], [1.04, 9.0, 23.2], [5.28, 2.85, 23.2], [3.14, 8.57, 23.13], [3.19, 2.42, 23.13], [1.27, 11.1, 23.13], [5.05, 4.95, 23.13], [0.8, 6.91, 23.15], [5.52, 0.77, 23.15], [4.29, 11.16, 24.69], [2.03, 5.01, 24.69], [0.06, 11.85, 24.9], [6.26, 5.7, 24.9], [6.23, 9.32, 24.96], [0.1, 3.17, 24.96], [4.14, 9.01, 24.96], [2.19, 2.86, 24.97], [4.23, 6.87, 25.22], [2.1, 0.72, 25.22], [5.35, 0.7, 26.52], [0.97, 6.85, 26.52], [5.36, 2.68, 26.8], [0.96, 8.83, 26.8], [2.89, 5.72, 26.63], [3.43, 11.87, 26.63], [3.77, 3.65, 26.04], [2.56, 9.79, 26.04], [0.15, 4.31, 27.56], [6.17, 10.46, 27.56], [0.0, 4.33, 46.98], [3.16, 4.33, 45.52], [0.0, 5.88, 45.97], [1.97, 5.86, 45.84], [4.35, 5.87, 45.84], [0.0, 4.32, 44.46], [3.16, 4.33, 43.75], [0.02, 4.32, 42.64], [3.18, 5.86, 42.39], [5.06, 5.86, 42.54], [1.26, 5.86, 42.53], [3.16, 4.33, 41.25], [6.32, 4.33, 40.56], [3.16, 4.33, 39.3], [6.32, 5.86, 39.3], [1.93, 5.86, 39.3], [4.39, 5.87, 39.3], [6.32, 4.33, 38.04], [3.16, 4.33, 37.35], [6.32, 4.33, 36.09], [3.16, 5.86, 36.09], [5.09, 5.86, 36.09], [1.23, 5.87, 36.09], [3.16, 4.33, 34.84], [6.32, 4.33, 34.14], [3.17, 4.41, 32.9], [6.32, 5.94, 33.05], [1.91, 5.85, 32.85], [4.41, 5.88, 32.85], [6.3, 4.28, 31.56], [3.25, 4.25, 30.98], [0.18, 4.36, 29.33], [3.26, 5.67, 29.84], [5.17, 5.87, 29.55], [1.28, 5.89, 29.61], [3.11, 4.38, 28.51], [0.0, 7.41, 46.98], [3.16, 7.4, 45.52], [0.0, 8.96, 45.97], [1.97, 8.94, 45.84], [4.35, 8.94, 45.84], [0.0, 7.39, 44.46], [3.16, 7.4, 43.75], [0.02, 7.4, 42.64], [3.18, 8.94, 42.39], [5.06, 8.93, 42.54], [1.26, 8.93, 42.53], [3.16, 7.4, 41.25], [6.32, 7.4, 40.56], [3.16, 7.4, 39.3], [6.32, 8.94, 39.3], [1.93, 8.93, 39.3], [4.39, 8.94, 39.3], [6.32, 7.4, 38.04], [3.16, 7.4, 37.35], [6.32, 7.4, 36.09], [3.16, 8.94, 36.09], [5.09, 8.93, 36.09], [1.23, 8.94, 36.09], [3.16, 7.4, 34.84], [6.32, 7.4, 34.14], [3.16, 7.52, 32.87], [6.32, 9.13, 32.76], [1.92, 8.93, 32.92], [4.4, 8.93, 32.88], [0.04, 7.42, 31.63], [3.13, 7.43, 30.89], [0.02, 7.35, 29.87], [3.18, 8.71, 29.42], [5.12, 8.85, 29.58], [1.2, 8.77, 29.18], [3.27, 7.31, 28.32], [0.0, 10.48, 46.98], [3.16, 10.48, 45.52], [0.0, 12.03, 45.97], [1.97, 12.01, 45.84], [4.35, 12.01, 45.84], [0.0, 10.47, 44.46], [3.16, 10.48, 43.75], [0.02, 10.47, 42.64], [3.18, 12.01, 42.39], [5.06, 12.01, 42.54], [1.26, 12.01, 42.53], [3.16, 10.47, 41.25], [6.32, 10.47, 40.56], [3.16, 10.47, 39.3], [6.32, 12.01, 39.3], [1.93, 12.01, 39.3], [4.39, 12.02, 39.3], [6.32, 10.47, 38.04], [3.16, 10.47, 37.35], [6.32, 10.47, 36.09], [3.16, 12.01, 36.09], [5.09, 12.01, 36.09], [1.23, 12.02, 36.09], [3.16, 10.47, 34.84], [6.32, 10.47, 34.14], [3.15, 10.56, 32.9], [6.32, 12.08, 33.05], [1.9, 12.02, 32.85], [4.4, 11.99, 32.85], [0.01, 10.43, 31.56], [3.07, 10.4, 30.98], [6.14, 10.51, 29.33], [3.06, 11.82, 29.85], [5.04, 12.04, 29.6], [1.15, 12.02, 29.55], [3.21, 10.53, 28.52], [0.0, 1.26, 46.98], [3.16, 1.25, 45.52], [0.0, 2.81, 45.97], [1.97, 2.79, 45.84], [4.35, 2.79, 45.84], [0.0, 1.24, 44.46], [3.16, 1.25, 43.75], [0.02, 1.25, 42.64], [3.18, 2.79, 42.39], [5.06, 2.79, 42.54], [1.26, 2.79, 42.53], [3.16, 1.25, 41.25], [6.32, 1.25, 40.56], [3.16, 1.25, 39.3], [6.32, 2.79, 39.3], [1.93, 2.78, 39.3], [4.39, 2.79, 39.3], [6.32, 1.25, 38.04], [3.16, 1.25, 37.35], [6.32, 1.25, 36.09], [3.16, 2.79, 36.09], [5.09, 2.78, 36.09], [1.23, 2.79, 36.09], [3.16, 1.25, 34.84], [6.32, 1.25, 34.14], [3.16, 1.37, 32.86], [6.32, 2.98, 32.76], [1.92, 2.78, 32.88], [4.4, 2.78, 32.92], [6.27, 1.27, 31.63], [3.19, 1.28, 30.89], [6.3, 1.2, 29.87], [3.14, 2.56, 29.42], [5.12, 2.63, 29.19], [1.2, 2.7, 29.59], [3.05, 1.17, 28.31]], "relaxed_positions_A": [[6.29, 0.13, 7.04], [0.04, 6.28, 7.04], [4.5, 9.04, 6.94], [1.83, 2.89, 6.94], [0.22, 8.54, 6.79], [6.11, 2.39, 6.79], [4.56, 11.05, 6.78], [1.76, 4.9, 6.78], [4.18, 7.03, 6.93], [2.15, 0.88, 6.93], [0.98, 11.14, 8.48], [5.35, 4.99, 8.48], [3.15, 11.88, 8.55], [3.17, 5.74, 8.55], [3.19, 9.4, 8.62], [3.13, 3.25, 8.62], [1.13, 9.02, 8.58], [5.19, 2.87, 8.58], [1.17, 6.9, 8.82], [5.15, 0.75, 8.82], [2.02, 0.76, 10.27], [4.3, 6.91, 10.27], [2.09, 2.85, 10.43], [4.24, 9.0, 10.43], [6.32, 5.7, 10.46], [6.32, 11.85, 10.46], [6.3, 3.18, 10.39], [0.02, 9.33, 10.39], [2.18, 4.95, 10.58], [4.14, 11.1, 10.58], [3.16, 0.02, 12.22], [3.16, 6.17, 12.22], [1.05, 8.99, 12.22], [5.27, 2.84, 12.22], [3.16, 8.61, 12.22], [3.16, 2.46, 12.22], [1.23, 11.08, 12.22], [5.09, 4.93, 12.22], [0.87, 6.91, 12.22], [5.45, 0.76, 12.22], [4.13, 11.08, 13.9], [2.2, 4.93, 13.9], [6.32, 11.86, 14.05], [6.32, 5.71, 14.05], [6.32, 9.32, 14.05], [6.32, 3.18, 14.05], [4.22, 8.99, 14.05], [2.11, 2.84, 14.05], [4.31, 6.91, 14.21], [2.02, 0.76, 14.21], [5.18, 0.76, 15.71], [1.15, 6.91, 15.71], [5.27, 2.84, 15.87], [1.05, 8.99, 15.87], [3.16, 5.71, 15.87], [3.16, 11.86, 15.87], [3.16, 3.18, 15.87], [3.16, 9.32, 15.87], [5.36, 4.93, 16.03], [0.97, 11.08, 16.03], [6.32, 0.02, 17.7], [6.32, 6.17, 17.7], [4.21, 8.99, 17.7], [2.11, 2.84, 17.7], [6.32, 8.61, 17.7], [6.32, 2.46, 17.7], [4.39, 11.08, 17.7], [1.93, 4.93, 17.7], [4.03, 6.91, 17.7], [2.29, 0.76, 17.7], [0.97, 11.08, 19.37], [5.36, 4.93, 19.37], [3.16, 11.86, 19.52], [3.16, 5.71, 19.52], [3.16, 9.32, 19.52], [3.16, 3.18, 19.52], [1.05, 8.99, 19.53], [5.27, 2.84, 19.53], [1.15, 6.91, 19.68], [5.18, 0.76, 19.68], [2.02, 0.76, 21.19], [4.31, 6.91, 21.19], [2.11, 2.84, 21.35], [4.22, 8.99, 21.35], [0.0, 5.71, 21.35], [0.0, 11.86, 21.35], [0.0, 3.18, 21.35], [0.0, 9.32, 21.35], [2.2, 4.93, 21.5], [4.13, 11.08, 21.5], [3.21, 0.04, 23.15], [3.12, 6.19, 23.15], [1.02, 8.99, 23.22], [5.3, 2.84, 23.22], [3.13, 8.58, 23.15], [3.19, 2.43, 23.15], [1.29, 11.08, 23.15], [5.03, 4.93, 23.15], [0.78, 6.91, 23.2], [5.55, 0.77, 23.2], [4.3, 11.17, 24.75], [2.02, 5.02, 24.75], [0.11, 11.83, 24.96], [6.22, 5.68, 24.96], [6.21, 9.32, 24.98], [0.12, 3.17, 24.98], [4.1, 9.03, 24.99], [2.22, 2.88, 24.99], [4.2, 6.91, 25.27], [2.13, 0.76, 25.27], [5.4, 0.72, 26.62], [0.92, 6.87, 26.62], [5.41, 2.71, 26.83], [0.92, 8.86, 26.83], [2.87, 5.75, 26.7], [3.45, 11.9, 26.7], [3.81, 3.69, 26.07], [2.51, 9.84, 26.07], [0.19, 4.34, 27.61], [6.13, 10.48, 27.61], [0.0, 4.36, 47.06], [3.16, 4.36, 45.6], [0.0, 5.91, 46.05], [1.98, 5.89, 45.92], [4.35, 5.89, 45.92], [0.0, 4.35, 44.54], [3.16, 4.35, 43.83], [0.02, 4.35, 42.72], [3.19, 5.89, 42.46], [5.06, 5.89, 42.61], [1.27, 5.89, 42.61], [3.16, 4.35, 41.33], [6.32, 4.35, 40.63], [3.16, 4.35, 39.38], [6.32, 5.89, 39.38], [1.93, 5.89, 39.38], [4.39, 5.9, 39.37], [6.33, 4.35, 38.12], [3.16, 4.35, 37.42], [6.32, 4.35, 36.17], [3.16, 5.89, 36.17], [5.09, 5.89, 36.17], [1.23, 5.9, 36.17], [3.16, 4.35, 34.91], [6.32, 4.35, 34.21], [3.17, 4.25, 32.97], [6.32, 5.95, 33.1], [1.92, 5.88, 32.94], [4.41, 5.91, 32.94], [6.31, 4.33, 31.65], [3.25, 4.31, 31.06], [0.19, 4.39, 29.39], [3.27, 5.72, 29.9], [5.18, 5.89, 29.62], [1.29, 5.93, 29.67], [3.11, 4.39, 28.59], [0.0, 7.44, 47.06], [3.16, 7.43, 45.6], [0.0, 8.99, 46.05], [1.98, 8.97, 45.92], [4.35, 8.97, 45.92], [0.0, 7.42, 44.54], [3.16, 7.43, 43.83], [0.02, 7.43, 42.72], [3.19, 8.97, 42.46], [5.06, 8.96, 42.61], [1.27, 8.96, 42.61], [3.16, 7.43, 41.33], [6.32, 7.43, 40.63], [3.16, 7.43, 39.38], [6.32, 8.97, 39.38], [1.93, 8.96, 39.38], [4.39, 8.97, 39.37], [6.33, 7.43, 38.12], [3.16, 7.43, 37.42], [6.32, 7.43, 36.17], [3.16, 8.97, 36.17], [5.09, 8.96, 36.17], [1.23, 8.97, 36.17], [3.16, 7.43, 34.91], [6.32, 7.43, 34.21], [3.14, 7.36, 32.93], [6.33, 9.14, 32.84], [1.92, 8.95, 32.99], [4.4, 8.95, 32.95], [0.05, 7.45, 31.7], [3.13, 7.45, 30.98], [0.03, 7.39, 29.93], [3.17, 8.76, 29.5], [5.11, 8.89, 29.67], [1.2, 8.82, 29.28], [3.27, 7.35, 28.42], [0.0, 10.51, 47.06], [3.16, 10.51, 45.6], [0.0, 12.06, 46.05], [1.98, 12.04, 45.92], [4.35, 12.04, 45.92], [0.0, 10.5, 44.54], [3.16, 10.5, 43.83], [0.02, 10.5, 42.72], [3.19, 12.04, 42.46], [5.06, 12.04, 42.61], [1.27, 12.04, 42.61], [3.16, 10.5, 41.33], [6.32, 10.5, 40.63], [3.16, 10.5, 39.38], [6.32, 12.04, 39.38], [1.93, 12.03, 39.38], [4.39, 12.04, 39.37], [6.33, 10.5, 38.12], [3.16, 10.5, 37.42], [6.32, 10.5, 36.17], [3.16, 12.04, 36.17], [5.09, 12.03, 36.17], [1.23, 12.04, 36.17], [3.16, 10.5, 34.91], [6.32, 10.5, 34.21], [3.17, 10.4, 32.97], [6.32, 12.1, 33.1], [1.91, 12.06, 32.94], [4.4, 12.03, 32.94], [0.01, 10.47, 31.65], [3.07, 10.46, 31.06], [6.13, 10.54, 29.39], [3.05, 11.87, 29.9], [5.03, 12.07, 29.67], [1.14, 12.04, 29.62], [3.21, 10.54, 28.59], [0.0, 1.29, 47.06], [3.16, 1.28, 45.6], [0.0, 2.84, 46.05], [1.98, 2.82, 45.92], [4.35, 2.82, 45.92], [0.0, 1.27, 44.54], [3.16, 1.28, 43.83], [0.02, 1.28, 42.72], [3.19, 2.82, 42.46], [5.06, 2.81, 42.61], [1.27, 2.81, 42.61], [3.16, 1.28, 41.33], [6.32, 1.28, 40.63], [3.16, 1.28, 39.38], [6.32, 2.82, 39.38], [1.93, 2.81, 39.38], [4.39, 2.82, 39.37], [6.33, 1.28, 38.12], [3.16, 1.28, 37.42], [6.32, 1.28, 36.17], [3.16, 2.82, 36.17], [5.09, 2.81, 36.17], [1.23, 2.82, 36.17], [3.16, 1.28, 34.91], [6.32, 1.28, 34.21], [3.17, 1.21, 32.93], [6.32, 2.99, 32.84], [1.92, 2.8, 32.95], [4.4, 2.8, 32.99], [6.27, 1.3, 31.7], [3.19, 1.3, 30.98], [6.29, 1.24, 29.93], [3.15, 2.61, 29.5], [5.12, 2.67, 29.28], [1.21, 2.74, 29.67], [3.05, 1.2, 28.42]], "largest_force_eV_per_A": 0.071}, "notes_on_the_results": {"warnings": ["The joined cell has rearranged, moving an atom of O in GdInO₃ by 1.5 Å, and another search could end elsewhere.", "The crystals have begun to react or mix, and the values include that. These atoms have lost at least half of their shortest bonds to their own crystal, and are bonded to the other: 2 O of GdInO₃ (from Gd to Ti)."]}, "run_times": ["structure search with the learned potential PET-MAD and D3 (264 atoms): 998 s on 16 vCPUs (AMD EPYC).", "r²SCAN+rVV10 potentials and edges of a bulk crystal in our DFT code (30 atoms): 11 s on 16 vCPUs (AMD EPYC).", "HSE06 band edges of a bulk crystal in our DFT code (30 atoms): 59 s on 60 vCPUs (AMD EPYC).", "r²SCAN+rVV10 potentials and edges of a bulk crystal in our DFT code (6 atoms): 4 s on 16 vCPUs (AMD EPYC).", "HSE06 band edges of a bulk crystal in our DFT code (6 atoms): 6 s on 16 vCPUs (AMD EPYC).", "r²SCAN+rVV10 relaxation of a slab in our DFT code, 12 runs (120 to 264 atoms): 880 to 20,349 s each on 16 vCPUs (AMD EPYC, Intel Xeon).", "r²SCAN+rVV10 single point of a slab in our DFT code, 6 runs (120 to 264 atoms): 347 to 3,433 s each on 16 vCPUs (Intel Xeon).", "r²SCAN+rVV10 relaxation of a slab in our DFT code (144 atoms): 205 s on 16 vCPUs (Intel Xeon).", "r²SCAN+rVV10 single point of a slab in our DFT code (144 atoms): 109 s on 16 vCPUs (Intel Xeon)."]}